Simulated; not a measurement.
{"formula": "FrLaNb2O7", "space_group": "P4/mmm", "property": "band gap", "method": {"name": "HSE06, without phonons or spin–orbit coupling, but for the values that name the coupling", "program": "dft", "known_error": "In our tests on 25 oxides of early transition metals to which it gave 2 to 4 eV, HSE06 missed the measured gap, mostly an edge of absorption, by 0.4 eV on average, and was usually too wide."}, "notes": ["The change that spin–orbit coupling makes to the gap is from HSE06 made self-consistent with it.", "The remaining notes are on the crystal's structure and ground state.", "Nearly all the compounds of Fr from which the hull is built are copies of like elements' compounds, so a missing competing phase is likelier than usual."], "values": {"band_gap_eV": 3.06, "gap_type": "indirect", "valence_top_at": "M", "conduction_bottom_at": "Γ", "least_direct_gap_eV": 3.35, "least_direct_gap_at": "Γ", "band_gap_with_spin_orbit_eV": 3.06, "least_direct_gap_with_spin_orbit_eV": 3.3}, "structure": {"cell": {"a": 3.912, "c": 11.456}, "sites": [["Fr", "1a", 0, 0, 0], ["La", "1b", 0, 0, 0.5], ["Nb", "2h", 0.5, 0.5, 0.303], ["O", "1d", 0.5, 0.5, 0.5], ["O", "2h", 0.5, 0.5, 0.1482], ["O", "4i", 0, 0.5, 0.3392]], "relaxed_in": "r²SCAN", "starting_structure": "a guess, made by putting other elements into another crystal's structure, with its cell estimated from like compounds, by learned potentials and a fit to DFT's volumes"}, "ground_state": {"method": "r²SCAN", "program": "dft", "energy_above_hull_meV_per_atom": 10, "band_gap_eV": 2.07, "band_gap_with_spin_orbit_eV": 2.07, "magnetic_order": "none"}, "run_times": {"this_property": ["HSE06 single point with band energies, 2 runs (11 atoms): 7 s (50 k-points, bands at 5 k-points) and 9 s (18 k-points, bands at 1 k-point) on 16 vCPUs.", "HSE06+SOC single point with band energies (11 atoms, 18 k-points, bands at 1 k-point): 2.2 min on 32 vCPUs (Intel Xeon).", "Together these used 75 vCPU-minutes."]}}